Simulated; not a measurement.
{"formula": "Hf3Ta3N", "space_group": "Fd-3m", "property": "Bader charges", "method": {"name": "r²SCAN, with Bader's analysis of the density", "program": "our DFT code", "known_error": "In our tests on over 100 crystals, our DFT code's and VASP's mean charges of an element differed by 0.01 e in the median, and by about 0.3 e at most, in perchlorates, where our DFT code's match a calculation with all the electrons."}, "notes": ["A Bader charge is not an oxidation state: in a salt it's usually smaller, and in an alloy it also counts how the atoms share the space.", "Our own script averages the atoms' charges, and gives any maximum of the density on a bond between two like atoms of a non-metal or metalloid to those atoms.", "Electrons between the atoms, as in an electride, count as an atom's unless the density has a maximum there.", "The values leave out spin–orbit coupling."], "structure": {"origin_choice": 2, "cell": {"a": 12.516}, "sites": [["Hf", "48f", 0.4407, 0.125, 0.125], ["Ta", "16c", 0, 0, 0], ["Ta", "32e", 0.2092, 0.2092, 0.2092], ["N", "16d", 0.5, 0.5, 0.5]], "relaxed_in": "r²SCAN", "starting_structure": "a guess, made by putting other elements into a known structure and scaling its cell"}, "values": {"mean_charges_e": {"Hf": 1.26, "Ta": -0.62, "N": -1.92}, "mean_basin_volumes_Å3": {"Hf": 15.6, "Ta": 21.0, "N": 12.8}}, "ground_state": {"method": "r²SCAN", "program": "our DFT code", "energy_above_hull_meV_per_atom": 103, "magnetic_order": "none"}, "run_times": {"this_property": ["Our DFT code, r²SCAN single point with Bader charges (28 atoms, 6×6×6 k-mesh): 57 s on 16 vCPUs (AMD EPYC)."]}}